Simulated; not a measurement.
{"formula": "TlBeB3O6", "space_group": "Pna2_1", "property": "Bader charges", "method": {"name": "r²SCAN, with Bader's analysis of the density", "program": "our DFT code", "known_error": "In our tests on over 100 crystals, our DFT code's and VASP's mean charges of an element differed by 0.01 e in the median, and by about 0.3 e at most, in perchlorates, where our DFT code's match a calculation with all the electrons."}, "notes": ["Sites are numbered by element in the order of the structure's list, and are given only where an element's atoms differ by 0.05 e or more.", "A Bader charge is not an oxidation state: in a salt it's usually smaller, and in an alloy it also counts how the atoms share the space.", "Our own script averages the atoms' charges, and gives any maximum of the density on a bond between two like atoms of a non-metal or metalloid to those atoms.", "The values leave out spin–orbit coupling.", "The remaining notes are on the crystal's structure and ground state.", "The gap in r²SCAN is typically 20 to 30% too narrow, by our tests.", "With spin–orbit coupling a gap in r²SCAN is usually too narrow, so it needn't be nearer the real one than the gap without."], "values": {"mean_charges_e": {"Tl": 0.81, "Be": 1.76, "B": 2.43, "O": -1.64}, "charges_of_unlike_sites_e": {"O1": -1.64, "O2": -1.68, "O3": -1.62, "O4": -1.65, "O5": -1.64, "O6": -1.62}, "mean_basin_volumes_Å3": {"Tl": 31.0, "Be": 1.4, "B": 1.6, "O": 16.0}}, "structure": {"cell": {"a": 9.88, "b": 12.314, "c": 4.373}, "sites": [["Tl", "4a", 0.1386, 0.0749, 0], ["Be", "4a", 0.0879, 0.5331, 0.1082], ["B", "4a", 0.0591, 0.3333, 0.2865], ["B", "4a", 0.1028, 0.7402, 0.1544], ["B", "4a", 0.24, 0.3757, 0.9261], ["O", "4a", -0.0049, 0.2476, 0.4263], ["O", "4a", 0.0297, 0.4387, 0.3469], ["O", "4a", 0.1305, 0.6436, 0.2772], ["O", "4a", 0.1601, 0.8384, 0.2338], ["O", "4a", 0.1601, 0.3016, 0.0847], ["O", "4a", 0.2203, 0.4827, 0.9508]], "relaxed_in": "r²SCAN", "starting_structure": "a guess, made by putting other elements into another crystal's structure, and relaxing or resizing it with learned potentials"}, "ground_state": {"method": "r²SCAN", "program": "our DFT code", "energy_above_hull_meV_per_atom": 0, "magnetic_order": "none"}, "run_times": {"this_property": ["Our DFT code, r²SCAN single point with Bader charges (44 atoms, 84 k-points): 18 s on 16 vCPUs (AMD EPYC)."]}}